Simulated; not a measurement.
{"formula": "CaPdPt2O6", "space_group": "Cmmm", "property": "orbital make-up of the electronic states", "method": {"name": "r²SCAN, with Löwdin's projections of the states", "program": "our DFT code", "known_error": "In our tests on 61 crystals, our DFT code and VASP agreed within 0.05 eV on a centre and 1 point on a share nine times in ten, but another choice of orbitals often changes a share by 10 to 60% of itself, and typically moves a centre by 0.1 eV, or by 0.3 for an early metal's d and 0.7 for a metal's p."}, "notes": ["Our DFT code projects the states on free atoms' orbitals, made orthogonal by Löwdin's method, and our own script averages over energy, so counts and shares are approximate.", "A shell's centre is the mean energy of the middle 80% of its filled states, over all its element's atoms, and its marks are the means around their 10% and 90% points. Its count includes its share of the bonds, so a formally empty shell has one too.", "What a shell has below the lowest energy that is counted, as in the 2s bands of N, O and F, is left out, so its count can be short.", "Energies are from the valence-band top, and states are counted down to −12 eV. A shell may have gaps between its marks, so its centre is a mean and needn't be a level. Weight in a distant band can pull a mark far out, and the centre too.", "The shares of the highest filled and the lowest empty state are means over any states that are degenerate with them. Those within 0.3 eV can differ, since a flatter band nearby can outweigh that state.", "The rest of the states lies in shells that aren't named, such as most elements' outer s, or in no orbital, as between the atoms. Most metals' empty p shells aren't projected on, so their neighbours' counts and shares take in part of that weight.", "The empty d shell of Ca is projected on for the shares, and not for the counts.", "The d shell of Ca is wide enough to take in part of the neighbours' states, so its weight in the filled states can be too high.", "These states are calculated without spin–orbit coupling, which would split Pt 5d."], "caution": "The crystal's structure or ground state is in some doubt; see the notes after the results.", "structure": {"cell": {"a": 7.23, "b": 10.198, "c": 3.206}, "sites": [["Ca", "2a", 0, 0, 0], ["Pd", "2b", 0.5, 0, 0], ["Pt", "4f", 0.25, 0.25, 0.5], ["O", "4j", 0, 0.1631, 0.5], ["O", "8p", 0.2064, 0.3695, 0]], "relaxed_in": "r²SCAN", "starting_structure": "a guess, made by putting other elements into another crystal's structure, and relaxing or resizing it with learned potentials"}, "values": {"filled_shells": {"Pd 4d": {"electrons_per_atom": 8.5, "centre_eV": -2.56, "lower_mark_eV": -6.3, "upper_mark_eV": -0.9}, "Pt 5d": {"electrons_per_atom": 7.6, "centre_eV": -4.22, "lower_mark_eV": -7.5, "upper_mark_eV": -1.2}, "O 2p": {"electrons_per_atom": 4.9, "centre_eV": -4.46, "lower_mark_eV": -7.5, "upper_mark_eV": -1.3}}, "shares_within_0.3_eV_of_the_valence_band_top_percent": {"Pd 4d": 40, "O 2p": 33, "Pt 5d": 20, "the rest": 6}, "shares_within_0.3_eV_of_the_conduction_band_bottom_percent": {"Pt 5d": 40, "O 2p": 30, "Pd 4d": 18, "Ca 3d": 1, "the rest": 12}, "shares_of_the_highest_filled_state_percent": {"Pd 4d": 47, "O 2p": 26, "Pt 5d": 18, "Ca 3d": 1, "the rest": 7}, "shares_of_the_lowest_empty_state_percent": {"Pt 5d": 42, "O 2p": 30, "Pd 4d": 16, "Ca 3d": 1, "the rest": 11}}, "ground_state": {"method": "r²SCAN", "program": "our DFT code", "energy_above_hull_meV_per_atom": 0, "magnetic_order": "none"}, "notes_on_the_results": {"notes": ["The remaining notes are on the crystal's structure and ground state.", "In our tests on compounds of Rh, Ir, Pd, Pt or Au with oxygen or a halogen, so narrow a gap in r²SCAN was typically 45 to 65% narrower than HSE06's, which may itself be too wide."]}, "run_times": {"this_property": ["Our DFT code, r²SCAN single point with density of states, 2 runs (10 atoms, 225 k-points, 1,700-point k-mesh for the density of states): 9 to 12 s each on 16 vCPUs (AMD EPYC).", "Of these, the runs added for the analysis of the shells (methods run: r²SCAN) used 3.2 vCPU-minutes.", "Of these, the runs added for the analysis of the band edges (methods run: r²SCAN) used 2.4 vCPU-minutes.", "A calculation may also rest on runs that weren't added for it."]}}